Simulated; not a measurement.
{"formula": "Ra2AcBiO6", "space_group": "R-3", "property": "band gap", "method": {"name": "HSE06, without phonons or spin–orbit coupling, but for the values that name the coupling", "program": "dft", "known_error": "In our tests on 56 compounds of Tl, Pb or Bi, HSE06 without spin–orbit coupling missed the measured gap by 0.5 eV on average, and was usually too wide."}, "notes": ["The change that spin–orbit coupling makes to the gap is from HSE06 made self-consistent with it.", "In our tests on 16 gaps under 4 eV, HSE06 with the coupling was 0.2 eV narrower than measured on average, and it can be 1 eV narrower in an ionic crystal.", "Coordinates of k are in the reciprocal axes of the conventional cell.", "The remaining notes are on the crystal's structure and ground state.", "Nearly all the compounds of Ra from which the hull is built are copies of like elements' compounds, so a missing competing phase is likelier than usual."], "values": {"band_gap_eV": 3.39, "gap_type": "indirect", "valence_top_at": "zone-boundary point k = (0, 0, 1.5)", "conduction_bottom_at": "Γ", "least_direct_gap_eV": 3.85, "least_direct_gap_at": "zone-boundary point k = (0, 0.5, 1)", "band_gap_with_spin_orbit_eV": 3.12, "least_direct_gap_with_spin_orbit_eV": 3.89}, "structure": {"cell": {"a": 6.404, "c": 15.426}, "sites": [["Ra", "6c", 0, 0, 0.2475], ["Bi", "3a", 0, 0, 0], ["Ac", "3b", 0, 0, 0.5], ["O", "18f", 0.0275, 0.4583, 0.7456]], "relaxed_in": "r²SCAN", "starting_structure": "a guess, made by putting other elements into another crystal's structure, with its cell estimated from like compounds, by learned potentials and a fit to DFT's volumes"}, "ground_state": {"method": "r²SCAN", "program": "dft", "energy_above_hull_meV_per_atom": 0, "band_gap_eV": 2.61, "band_gap_with_spin_orbit_eV": 2.37, "magnetic_order": "none"}, "run_times": {"this_property": ["HSE06 single point with band energies, 2 runs (10 atoms, bands at 2 k-points): 32 s (3×3×3 k-mesh) and 43 s (4×4×4 k-mesh) on 16 vCPUs (Intel Xeon).", "HSE06+SOC single point with band energies (10 atoms, 3×3×3 k-mesh, bands at 2 k-points): 9.6 min on 32 vCPUs (Intel Xeon).", "Together these used 5.5 vCPU-hours."]}}